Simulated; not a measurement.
{"material": "R-3c Cr₂O₃(0001) on R-3 BaSnF₆(11-20)", "family": "junctions of semiconductors and insulators", "design": {"substrate": "BaSnF6", "film": "Cr2O3", "fit": 1}, "method": "One abrupt interface between two stoichiometric slabs in vacuum, at 0 K, with the film strained to the substrate. Indices are on the axes of each space group's standard setting. Each crystal was relaxed beforehand in r²SCAN+rVV10 in VASP. The learned potential PET-MAD ranked its faces and endings, and with D3 chose the arrangement, and but for magnetic metals and some other magnets set the film's thinning and inner displacements and each slab's far face, which DFT holds as they are. r²SCAN+rVV10 in our DFT code (PAW, 480 eV, dipole correction) relaxed up to 6 Å on each side of the interface, and the same atoms of each slab alone, for up to three pairs of endings. The values are those of the pair with the highest work of separation less the cost of its two cuts, which is the potential's less what the bare slabs gain in DFT. Band edges are those of the unstrained bulk crystals in HSE06, plus any spin–orbit shift from r²SCAN in VASP, lined up by the atoms' potentials in each slab's middle, and followed to the interface along any field there.", "check_against_measurements": {"summary": "The valence offsets were compared with published measurements on 103 pairs, whatever face was measured, and the conduction offsets on 40, many of them derived from measured gaps. They were 0.91 and 0.93 eV off (root mean square). Half of the valence offsets were within 0.38 eV, but 19 missed by over 1 eV, and the worst by 3.9 eV. Sorted afterwards, those with a face that is said to be made neutral by a partly filled plane, or with a warning of a field, did no better than predicting no change, and those with a gap of over 6 eV were about 1.2 eV off. The work and the dipole are unchecked. About a fifth of the library was added after this comparison: most of its magnets, ordered alloys and semimetals, every crystal of over 24 atoms, and those with Pr, Nd or a noble gas.", "properties": {"valence offset": {"bar": "missed, with a mean error in a change of 0.92 eV, against a bar of 0.35 and 1.76 for predicting no change", "least_change_taken_as_resolved": "0.95 eV"}, "conduction offset": {"bar": "missed, with a mean error in a change of 0.70 eV, against a bar of 0.35 and 1.42 for predicting no change", "least_change_taken_as_resolved": "0.95 eV"}}}, "known_limit": "Our DFT code often warns that a k-mesh, which is shifted off Γ, lacks the crystal's symmetry. For 107 bulk crystals with that warning, the HSE06 gaps were within 0.1 eV of VASP's. Its effect on the slabs is untested.", "warnings": ["HSE06 can miss a magnet's gap by over 1 eV. It makes those of iron(III)'s and chromium(III)'s oxides too wide, and those of manganese(II)'s compounds too narrow.", "Nothing tests how far the two crystals would react in time, or whether this interface could be grown. Other faces, endings or oxygen contents can give very different values."], "substrate": {"formula": "BaSnF6", "space_group": "R-3", "lattice_lengths_A": [7.32, 7.32, 7.318], "face": "(11-20)", "cells_in_the_ending": 1, "outer_planes_before_relaxing": "F, F at 0.4 Å, F at 1.1 Å, BaSn at 1.5 Å", "on_the_relaxed_bare_face": "each element's outermost atom lies at a depth of 0.0 Å for F, 1.4 Å for Sn and 1.6 Å for Ba", "hse06_gap_eV": 7.75, "r2scan_rvv10_gap_without_spin_orbit_coupling_eV": 6.27, "spin_orbit_coupling_included": true, "bare_ionisation_energy_eV": 11.16, "bare_electron_affinity_eV": 3.41}, "film": {"formula": "Cr2O3", "space_group": "R-3c", "lattice_lengths_A": [4.943, 4.943, 13.626], "face": "(0001)", "cells_in_the_ending": 1, "outer_planes_before_relaxing": "Cr, O₃ at 0.9 Å, Cr at 1.9 Å, Cr at 2.3 Å", "on_the_relaxed_bare_face": "each element's outermost atom lies at a depth of 0.0 Å for Cr and 0.5 Å for O", "space_group_note": "The group is that without the spins. The cell was relaxed in a magnetic order of lower symmetry.", "note": "The lattice lengths are the unstrained crystal's, and the bare levels the strained film's.", "hse06_gap_eV": 4.54, "r2scan_rvv10_gap_without_spin_orbit_coupling_eV": 2.59, "spin_orbit_coupling_included": false, "bare_ionisation_energy_eV": 6.09, "bare_electron_affinity_eV": 1.55}, "fit": "3 cells of Cr₂O₃(0001) on 2 of BaSnF₆(11-20), with [1-210] along [1-10-1], in 61.9 Å² and 200 atoms; the film is strained by −1.3% and −1.3% in the plane and +1.0% along its normal", "values": {"valence_offset_eV": 5.4, "conduction_offset_eV": 2.19, "work_of_separation_J_per_m2": 0.3, "shortest_distance_across_A": 2.2, "interface_dipole_eV": 0.33, "alignment": "staggered (type II), with the lower conduction edge in BaSnF₆ and the higher valence edge in Cr₂O₃"}, "standard_errors": {}, "definitions": {"valence_offset_eV": "The film's valence edge less the substrate's.", "conduction_offset_eV": "The film's conduction edge less the substrate's.", "work_of_separation_J_per_m2": "The energy to part the interface into two relaxed slabs, with the film still strained.", "shortest_distance_across_A": "The shortest distance between an atom of the substrate and one of the film.", "interface_dipole_eV": "How far joining raises the film's levels against the substrate's, from where a common vacuum level puts them."}, "search": ["the learned potential PET-MAD, with D3's dispersion, relaxed 32 placings, and has a work of separation of 0.53 J/m² for this one", "BaSnF₆ ends, before relaxing and in one cell of its face, in F, F at 0.4 Å, F at 1.1 Å, BaSn at 1.5 Å", "Cr₂O₃ ends, before relaxing and in one cell of its face, in Cr, O₃ at 0.9 Å, Cr at 1.9 Å, Cr at 2.3 Å", "the potential has no spin, and was given Ga in place of Cr"], "other_endings": [], "bonding": "shortest distance across 2.20 Å (Cr–F, the film's atom first); contacts within 1.17 times their covalent radii and 0.7 Å of both atoms' shortest: Cr–F 1.6 per nm² at 2.20 Å, Cr–Ba 1.6 per nm² at 3.65 Å", "magnetism": ["bulk Cr₂O₃ is antiferromagnetic, with 2.8 µB on Cr, which came lowest from 10 collinear starts in VASP's r²SCAN before it was relaxed, by 23 meV for each magnetic atom; longer and non-collinear orders weren't tried, and the real crystal's may differ", "in our DFT code's spheres, which differ from VASP's, its magnetic atoms nearest the interface have 2.0 to 2.1 µB on Cr, against 2.1 µB on Cr at the bare face; inside the slab they have 2.3 µB on Cr", "Cr₂O₃'s cells are counted as magnetic ones, and its slab's moments needn't cancel", "with spins started as in the bulk, the joined cell has 0.0 µB, and its parts 0.0"], "moments_of_the_structures_atoms_bohr_magnetons": [0.0, -0.0, 0.0, -0.0, 0.0, 0.0, 0.0, 0.0, 0.0, 0.0, 0.0, 0.0, 0.0, 0.0, 0.0, 0.0, -0.0, -0.0, -0.0, -0.0, -0.0, -0.0, -0.0, -0.0, -0.0, -0.0, -0.0, -0.0, -0.0, -0.0, -0.0, -0.0, -0.0, -0.0, -0.0, -0.0, -0.0, -0.0, -0.02, -0.01, -0.0, 0.0, 0.0, 0.0, 0.0, 0.0, 0.0, 0.0, 0.0, 0.0, 0.0, 0.0, 0.0, 0.0, 0.0, 0.0, -0.0, -0.0, -0.0, -0.0, -0.0, -0.0, -0.0, -0.0, -0.0, -0.0, -0.0, -0.0, -0.0, -0.0, -0.0, -0.0, -0.0, -0.0, -0.0, -0.01, -0.0, -0.0, -0.0, -0.03, 2.06, -0.04, -0.04, -0.04, -2.21, 2.33, 0.0, 0.0, 0.0, -2.28, 2.28, 0.0, 0.01, 0.01, -2.31, 2.33, 0.0, -0.0, 0.0, -2.32, 2.32, -0.0, 0.0, 0.0, -2.32, 2.32, 0.0, -0.0, 0.0, -2.31, 2.32, 0.0, 0.0, 0.0, -2.35, 2.23, 0.02, 0.02, 0.02, -2.14, 2.06, -0.04, -0.04, -0.04, -2.2, 2.33, 0.0, 0.0, 0.0, -2.28, 2.27, 0.0, 0.01, 0.01, -2.31, 2.33, 0.0, -0.0, 0.0, -2.32, 2.32, -0.0, 0.0, 0.0, -2.32, 2.32, 0.0, 0.0, 0.0, -2.31, 2.32, 0.01, 0.01, 0.0, -2.35, 2.23, 0.02, 0.02, 0.02, -2.13, 2.06, -0.04, -0.04, -0.04, -2.2, 2.33, 0.0, 0.0, 0.0, -2.28, 2.27, 0.0, 0.01, 0.01, -2.31, 2.33, 0.0, -0.0, 0.0, -2.32, 2.32, -0.0, 0.0, 0.0, -2.32, 2.32, 0.0, 0.0, 0.0, -2.31, 2.32, 0.0, 0.0, 0.0, -2.34, 2.23, 0.02, 0.01, 0.03, -2.03], "structure": {"cell_A": [[4.88, 0.0, 0.0], [2.437, 12.676, 0.0], [0.0, 0.0, 50.4]], "symbols": "F F F Ba Sn F F F F F F Ba Sn F F F F F F Ba Sn F F F F F F Ba Sn F F F F F F Ba Sn F F F F F F Ba Sn F F F F F F Ba Sn F F F F F F Ba Sn F F F F F F Ba Sn F F F F F F Ba Sn F F F Cr O O O Cr Cr O O O Cr Cr O O O Cr Cr O O O Cr Cr O O O Cr Cr O O O Cr Cr O O O Cr Cr O O O Cr Cr O O O Cr Cr O O O Cr Cr O O O Cr Cr O O O Cr Cr O O O Cr Cr O O O Cr Cr O O O Cr Cr O O O Cr Cr O O O Cr Cr O O O Cr Cr O O O Cr Cr O O O Cr Cr O O O Cr Cr O O O Cr Cr O O O Cr Cr O O O Cr", "substrate_atoms": 80, "positions_from_the_learned_potential_A": [[0.85, 2.13, 7.08], [3.31, 3.86, 7.39], [1.04, 4.99, 8.07], [3.68, 6.33, 8.65], [1.8, 3.18, 8.43], [2.62, 1.41, 8.87], [5.19, 2.67, 9.64], [2.73, 4.04, 9.99], [5.16, 5.48, 10.75], [4.01, 0.5, 11.17], [1.76, 1.79, 11.82], [4.26, 3.17, 12.19], [1.22, 6.33, 12.27], [1.9, 4.52, 12.67], [4.52, 5.83, 13.34], [3.39, 0.87, 13.76], [0.88, 2.3, 14.41], [3.4, 3.68, 14.83], [1.15, 4.98, 15.5], [3.66, 6.34, 15.91], [1.83, 3.17, 15.91], [2.51, 1.36, 16.33], [5.13, 2.66, 17.0], [2.78, 4.04, 17.42], [5.15, 5.47, 18.07], [4.01, 0.51, 18.49], [1.76, 1.81, 19.16], [4.27, 3.17, 19.53], [6.1, 6.34, 19.55], [1.88, 4.54, 20.0], [4.55, 5.84, 20.68], [3.38, 0.85, 21.09], [0.88, 2.28, 22.07], [3.35, 3.71, 22.07], [1.07, 4.88, 23.15], [2.47, 12.65, 23.19], [2.02, 3.17, 23.42], [2.83, 1.4, 23.77], [0.69, 2.42, 24.75], [3.14, 4.21, 24.63], [4.51, 8.47, 7.08], [2.09, 10.2, 7.39], [4.7, 11.33, 8.07], [2.45, 12.66, 8.65], [5.46, 9.52, 8.43], [6.28, 7.75, 8.87], [3.97, 9.0, 9.64], [6.39, 10.38, 9.99], [3.94, 11.82, 10.75], [2.79, 6.84, 11.17], [5.42, 8.13, 11.82], [3.04, 9.51, 12.19], [4.88, 12.67, 12.27], [5.56, 10.86, 12.67], [3.3, 12.16, 13.34], [2.17, 7.21, 13.76], [4.54, 8.63, 14.41], [2.18, 10.02, 14.83], [4.81, 11.32, 15.5], [7.32, 12.68, 15.91], [5.49, 9.51, 15.91], [6.17, 7.69, 16.33], [3.91, 8.99, 17.0], [6.44, 10.38, 17.42], [3.93, 11.8, 18.07], [2.79, 6.85, 18.49], [5.42, 8.15, 19.16], [3.04, 9.51, 19.52], [2.44, 0.0, 19.55], [5.56, 10.88, 20.02], [3.31, 12.19, 20.67], [2.14, 7.19, 21.08], [4.56, 8.65, 21.71], [2.13, 10.04, 22.27], [4.72, 11.29, 22.91], [3.63, 6.37, 23.14], [5.42, 9.47, 23.28], [6.17, 7.69, 23.72], [3.85, 8.88, 24.27], [6.22, 10.53, 24.8], [5.81, 10.64, 43.32], [2.67, 10.7, 43.13], [4.98, 9.1, 43.13], [4.88, 12.13, 43.13], [3.36, 9.23, 42.2], [3.37, 12.05, 41.86], [4.12, 10.55, 40.85], [4.13, 7.93, 40.85], [1.85, 9.23, 40.85], [5.81, 10.64, 39.98], [3.36, 9.23, 39.42], [5.05, 9.33, 38.56], [5.05, 11.95, 38.56], [2.43, 10.64, 38.56], [3.36, 12.05, 37.59], [5.81, 10.64, 37.23], [6.56, 9.13, 36.26], [4.12, 10.74, 36.27], [6.74, 12.05, 36.27], [3.37, 9.23, 35.3], [3.36, 12.05, 34.94], [2.61, 7.93, 33.97], [2.61, 10.54, 33.97], [4.87, 9.23, 33.97], [5.8, 10.64, 33.01], [3.37, 9.23, 32.65], [6.56, 11.95, 31.68], [6.56, 9.33, 31.68], [4.3, 10.64, 31.68], [3.36, 12.05, 30.79], [5.81, 10.65, 30.23], [2.63, 10.75, 29.39], [5.04, 9.12, 29.41], [4.88, 12.07, 29.37], [3.38, 9.26, 28.37], [3.37, 12.07, 28.01], [4.08, 10.59, 27.09], [4.2, 7.96, 27.1], [1.86, 9.16, 27.16], [5.83, 10.63, 26.76], [0.93, 2.19, 43.32], [2.68, 2.25, 43.13], [4.99, 0.65, 43.13], [4.88, 3.67, 43.13], [3.37, 0.78, 42.2], [3.37, 3.6, 41.86], [4.12, 2.1, 40.85], [6.57, 12.15, 40.85], [1.86, 0.77, 40.85], [0.93, 2.19, 39.98], [3.37, 0.78, 39.42], [0.17, 0.88, 38.56], [5.05, 3.5, 38.56], [2.43, 2.19, 38.56], [3.37, 3.6, 37.59], [0.93, 2.19, 37.23], [1.68, 0.68, 36.26], [4.12, 2.29, 36.27], [1.86, 3.6, 36.27], [3.37, 0.78, 35.3], [3.37, 3.6, 34.94], [5.05, 12.15, 33.97], [2.61, 2.09, 33.97], [4.87, 0.78, 33.97], [0.93, 2.19, 33.01], [3.37, 0.78, 32.65], [1.68, 3.5, 31.68], [1.68, 0.88, 31.68], [4.3, 2.19, 31.68], [3.36, 3.59, 30.81], [0.92, 2.18, 30.23], [2.62, 2.28, 29.4], [0.16, 0.67, 29.38], [4.86, 3.61, 29.42], [3.36, 0.78, 28.33], [3.36, 3.58, 28.05], [4.05, 2.13, 27.12], [6.64, 12.19, 27.06], [1.84, 0.72, 27.05], [0.9, 2.21, 26.74], [3.37, 6.42, 43.32], [5.11, 6.48, 43.13], [2.55, 4.87, 43.13], [2.44, 7.9, 43.13], [5.81, 5.01, 42.2], [5.81, 7.83, 41.86], [1.68, 6.32, 40.85], [1.69, 3.7, 40.85], [4.3, 5.0, 40.85], [3.37, 6.42, 39.98], [5.81, 5.01, 39.42], [2.61, 5.11, 38.56], [2.61, 7.72, 38.56], [4.87, 6.42, 38.56], [5.81, 7.82, 37.59], [3.37, 6.42, 37.23], [4.12, 4.91, 36.26], [1.68, 6.52, 36.27], [4.3, 7.83, 36.27], [5.81, 5.01, 35.3], [5.81, 7.83, 34.94], [5.05, 3.7, 33.97], [5.05, 6.32, 33.97], [2.43, 5.01, 33.97], [3.37, 6.42, 33.01], [5.81, 5.01, 32.65], [4.12, 7.73, 31.68], [4.12, 5.11, 31.68], [1.86, 6.42, 31.68], [5.81, 7.83, 30.81], [3.37, 6.41, 30.27], [5.06, 6.51, 29.39], [2.6, 4.92, 29.39], [2.45, 7.83, 29.39], [5.8, 4.99, 28.39], [5.81, 7.84, 28.06], [1.6, 6.36, 27.09], [1.73, 3.73, 27.15], [4.29, 4.93, 27.13], [3.36, 6.42, 27.07]], "relaxed_positions_A": [[0.85, 2.13, 7.08], [3.31, 3.86, 7.39], [1.04, 4.99, 8.07], [3.68, 6.33, 8.65], [1.8, 3.18, 8.43], [2.62, 1.41, 8.87], [5.19, 2.67, 9.64], [2.73, 4.04, 9.99], [5.16, 5.48, 10.75], [4.01, 0.5, 11.17], [1.76, 1.79, 11.82], [4.26, 3.17, 12.19], [1.22, 6.33, 12.27], [1.9, 4.52, 12.67], [4.52, 5.83, 13.34], [3.39, 0.87, 13.76], [0.88, 2.3, 14.41], [3.4, 3.68, 14.83], [1.15, 4.98, 15.5], [3.66, 6.34, 15.91], [1.83, 3.17, 15.91], [2.51, 1.36, 16.33], [5.13, 2.66, 17.0], [2.78, 4.04, 17.42], [5.15, 5.47, 18.07], [4.01, 0.51, 18.49], [1.76, 1.81, 19.16], [4.29, 3.17, 19.59], [6.1, 6.34, 19.56], [1.89, 4.54, 19.98], [4.54, 5.84, 20.65], [3.4, 0.86, 21.07], [0.94, 2.3, 21.84], [3.4, 3.69, 22.06], [1.1, 4.95, 22.92], [2.49, 12.71, 23.19], [1.95, 3.2, 23.3], [2.69, 1.39, 23.71], [0.46, 2.55, 24.45], [2.99, 4.22, 24.6], [4.51, 8.47, 7.08], [2.09, 10.2, 7.39], [4.7, 11.33, 8.07], [2.45, 12.66, 8.65], [5.46, 9.52, 8.43], [6.28, 7.75, 8.87], [3.97, 9.0, 9.64], [6.39, 10.38, 9.99], [3.94, 11.82, 10.75], [2.79, 6.84, 11.17], [5.42, 8.13, 11.82], [3.04, 9.51, 12.19], [4.88, 12.67, 12.27], [5.56, 10.86, 12.67], [3.3, 12.16, 13.34], [2.17, 7.21, 13.76], [4.54, 8.63, 14.41], [2.18, 10.02, 14.83], [4.81, 11.32, 15.5], [7.32, 12.68, 15.91], [5.49, 9.51, 15.91], [6.17, 7.69, 16.33], [3.91, 8.99, 17.0], [6.44, 10.38, 17.42], [3.93, 11.8, 18.07], [2.79, 6.85, 18.49], [5.42, 8.15, 19.16], [3.05, 9.51, 19.57], [2.44, 0.01, 19.56], [5.55, 10.88, 19.98], [3.31, 12.19, 20.65], [2.17, 7.2, 21.06], [4.6, 8.65, 21.68], [2.18, 10.03, 22.09], [4.78, 11.31, 22.86], [3.69, 6.39, 23.15], [5.53, 9.49, 23.21], [6.25, 7.7, 23.65], [3.99, 8.93, 24.25], [6.52, 10.52, 24.61], [5.78, 10.63, 43.41], [2.65, 10.69, 43.22], [4.96, 9.09, 43.22], [4.85, 12.12, 43.22], [3.34, 9.22, 42.28], [3.34, 12.04, 41.95], [4.09, 10.54, 40.94], [4.11, 7.92, 40.94], [1.83, 9.22, 40.94], [5.78, 10.63, 40.07], [3.34, 9.22, 39.51], [5.03, 9.32, 38.65], [5.03, 11.94, 38.64], [2.41, 10.63, 38.65], [3.34, 12.04, 37.68], [5.78, 10.63, 37.32], [6.54, 9.12, 36.35], [4.1, 10.73, 36.35], [6.72, 12.04, 36.35], [3.34, 9.22, 35.39], [3.34, 12.04, 35.03], [2.59, 7.92, 34.06], [2.59, 10.53, 34.06], [4.85, 9.22, 34.06], [5.78, 10.63, 33.09], [3.34, 9.22, 32.74], [6.54, 11.94, 31.77], [6.54, 9.32, 31.77], [4.28, 10.63, 31.77], [3.34, 12.04, 30.79], [5.78, 10.63, 30.45], [2.58, 10.71, 29.47], [5.01, 9.13, 29.48], [4.87, 12.05, 29.47], [3.34, 9.23, 28.42], [3.34, 12.05, 28.2], [4.07, 10.59, 27.2], [4.16, 7.91, 27.18], [1.8, 9.16, 27.2], [5.79, 10.63, 26.69], [0.91, 2.18, 43.41], [2.65, 2.24, 43.22], [4.96, 0.64, 43.22], [4.86, 3.66, 43.22], [3.34, 0.77, 42.28], [3.34, 3.59, 41.95], [4.09, 2.09, 40.94], [6.55, 12.14, 40.94], [1.83, 0.76, 40.94], [0.9, 2.18, 40.07], [3.34, 0.77, 39.51], [0.15, 0.87, 38.65], [5.03, 3.49, 38.64], [2.41, 2.18, 38.65], [3.34, 3.59, 37.68], [0.9, 2.18, 37.32], [1.66, 0.67, 36.35], [4.1, 2.28, 36.35], [1.84, 3.59, 36.35], [3.34, 0.77, 35.39], [3.34, 3.59, 35.03], [5.03, 12.14, 34.06], [2.59, 2.08, 34.06], [4.85, 0.77, 34.06], [0.9, 2.18, 33.09], [3.34, 0.77, 32.74], [1.66, 3.49, 31.77], [1.66, 0.87, 31.77], [4.28, 2.18, 31.77], [3.35, 3.59, 30.8], [0.91, 2.18, 30.45], [2.59, 2.25, 29.48], [0.13, 0.69, 29.47], [4.88, 3.6, 29.48], [3.34, 0.77, 28.4], [3.34, 3.58, 28.21], [4.05, 2.13, 27.17], [6.61, 12.16, 27.14], [1.8, 0.72, 27.17], [0.88, 2.19, 26.69], [3.34, 6.41, 43.41], [5.09, 6.47, 43.22], [2.52, 4.86, 43.22], [2.41, 7.89, 43.22], [5.78, 5.0, 42.28], [5.78, 7.81, 41.95], [1.65, 6.31, 40.94], [1.67, 3.69, 40.94], [4.27, 4.99, 40.94], [3.34, 6.41, 40.07], [5.78, 5.0, 39.51], [2.59, 5.1, 38.65], [2.59, 7.71, 38.64], [4.85, 6.41, 38.65], [5.78, 7.81, 37.68], [3.34, 6.41, 37.32], [4.1, 4.9, 36.35], [1.66, 6.51, 36.35], [4.28, 7.82, 36.35], [5.78, 5.0, 35.39], [5.78, 7.82, 35.03], [5.03, 3.69, 34.06], [5.03, 6.31, 34.06], [2.41, 5.0, 34.06], [3.34, 6.41, 33.09], [5.78, 5.0, 32.74], [4.1, 7.71, 31.77], [4.1, 5.1, 31.77], [1.84, 6.41, 31.77], [5.78, 7.81, 30.8], [3.34, 6.41, 30.45], [5.03, 6.48, 29.48], [2.57, 4.91, 29.47], [2.43, 7.82, 29.47], [5.78, 4.99, 28.42], [5.78, 7.82, 28.22], [1.61, 6.35, 27.16], [1.72, 3.69, 27.21], [4.26, 4.94, 27.18], [3.34, 6.4, 26.78]], "largest_force_eV_per_A": 0.049}, "run_times": ["structure search with the learned potential PET-MAD and D3 (200 atoms): 633 s on 16 vCPUs (AMD EPYC).", "r²SCAN+rVV10 potentials and edges of a bulk crystal in our DFT code, 2 runs (8 to 10 atoms): 6 to 21 s each on 16 vCPUs (AMD EPYC).", "HSE06 band edges of a bulk crystal in our DFT code, 2 runs (8 to 10 atoms): 8 to 43 s each on 16 vCPUs (AMD EPYC, Intel Xeon).", "r²SCAN+rVV10 relaxation of a slab in our DFT code (200 atoms): 2,955 s on 60 vCPUs (Intel Xeon).", "r²SCAN+rVV10 single point of a slab in our DFT code (200 atoms): 316 s on 60 vCPUs (Intel Xeon).", "r²SCAN+rVV10 relaxation of a slab in our DFT code, 2 runs (80 to 120 atoms): 131 to 862 s each on 16 vCPUs (Intel Xeon).", "r²SCAN+rVV10 single point of a slab in our DFT code, 2 runs (80 to 120 atoms): 59 to 680 s each on 16 vCPUs (Intel Xeon)."]}